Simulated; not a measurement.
{"property": "segregation of a dopant, solute or vacancy to a planar fault", "host": "Ru", "host_structure": "hcp", "fault": "coherent twin boundary on (1 0 -1 2)", "guest": "Zn on a site of Ru", "series": ["Guests on sites of Ru at the coherent twin boundary on (1 0 -1 2) in hcp Ru"], "definition": "A segregation energy is that of the cell with the guest at a site, less that with it at the reference, 8.2 Å from the fault's middle. A negative one means that the fault binds the guest. The crystal is mirrored across the boundary.", "method": "r²SCAN, with plane waves and PAW, in a fixed periodic cell of 264 sites, in which the faults lie 17 Å apart and the guest 10.3 Å from its images. The learned potential PET-MAD, which knows no charge, relaxed 15 starts, with the guest or its neighbours pushed off each site. r²SCAN relaxed every atom, from each ideal site, keeping each start's symmetry. The plane waves faded out smoothly about a cutoff of 450 eV, with Gaussian smearing of 0.2 eV, and energies are taken to zero width. It was relaxed on 3×3×1 k-points, and its energy is on 6×6×2. The DFT code's search for lower electronic states ran on each final structure, on the coarser mesh, and included magnetic ones. PBEsol and RPBE repeated the main sites as single points on r²SCAN's structures, at 360 and 360 eV. The structures were scaled by 0.996 for PBEsol and 1.011 for RPBE, which brings the pure host to that functional's own volume. There is no spin–orbit coupling, and no vibration or temperature. Neighbours are listed out to 3.22 Å, or to 1.22 times the nearest one's distance if that is more.", "known_errors": "These segregation energies haven't been checked against measurements. Wider or longer cells, or denser k-meshes, moved the energies of ten substitutional solutes in nonmagnetic elemental metals by 0.005 eV (5%) on average, and at most by 0.02. Larger cells weren't tried in compounds. A search with three times the starts and no symmetry changed one of 13 cases drawn at random, none of them an interstitial, by over 0.01 eV. That was Ni in TiN, by 0.06, which can leave its site in several directions. A metal's expansion is an estimate, corrected by the finer mesh's stress and a guessed stiffness, and can differ by 0.05 Å from its relaxed structure's.", "doubts": ["Some of these results are doubtful; see the notes after them."], "segregation_energy_on_the_tighter_site_in_the_fault's_middle_plane_eV": {"r2SCAN": -0.447, "PBEsol": -0.478, "RPBE": -0.376}, "agreement": "The methods agree on the sign. They span 0.102, or 24% of their mean size.", "sites": [{"height_ang": 0.0, "segregation_energy_eV": {"r2SCAN": -0.447, "PBEsol": -0.478, "RPBE": -0.376}, "r2SCAN": {"without_the_guest": {"neighbours_ang": "4 Ru at 2.530, 1 Ru at 2.589, 4 Ru at 2.641, 2 Ru at 2.704", "bader_charge_e": -0.01}, "neighbours_ang": "4 Ru at 2.542, 4 Ru at 2.606, 1 Ru at 2.680, 2 Ru at 2.762", "move_off_the_site_ang": 0.07, "bader_charge_e": 0.27, "segregation_on_the_coarser_mesh_eV": -0.459}}, {"height_ang": 0.0, "segregation_energy_eV": {"r2SCAN": -0.092, "PBEsol": -0.106, "RPBE": -0.133}, "r2SCAN": {"without_the_guest": {"neighbours_ang": "1 Ru at 2.589, 4 Ru at 2.669, 2 Ru at 2.704, 4 Ru at 2.928, 2 Ru at 2.934", "bader_charge_e": 0.01}, "neighbours_ang": "1 Ru at 2.591, 2 Ru at 2.697, 4 Ru at 2.723, 4 Ru at 2.953, 2 Ru at 2.972", "move_off_the_site_ang": 0.02, "bader_charge_e": 0.35, "segregation_on_the_coarser_mesh_eV": -0.098}}, {"height_ang": -1.31, "segregation_energy_eV": {"r2SCAN": -0.228}, "r2SCAN": {"without_the_guest": {"neighbours_ang": "1 Ru at 2.619, 2 Ru at 2.641, 2 Ru at 2.647, 2 Ru at 2.669, 2 Ru at 2.704, 2 Ru at 2.715, 1 Ru at 2.802", "bader_charge_e": -0.01}, "neighbours_ang": "2 Ru at 2.621, 2 Ru at 2.657, 1 Ru at 2.685, 2 Ru at 2.731, 4 Ru at 2.739, 1 Ru at 2.887", "move_off_the_site_ang": 0.05, "bader_charge_e": 0.32, "segregation_on_the_coarser_mesh_eV": -0.242}}, {"height_ang": -7.66, "segregation_energy_eV": {"r2SCAN": 0.037}, "r2SCAN": {"without_the_guest": {"neighbours_ang": "3 Ru at 2.635, 2 Ru at 2.644, 1 Ru at 2.652, 4 Ru at 2.704, 2 Ru at 2.709", "bader_charge_e": 0.0}, "neighbours_ang": "3 Ru at 2.662, 2 Ru at 2.671, 1 Ru at 2.679, 6 Ru at 2.723", "move_off_the_site_ang": 0.0, "bader_charge_e": 0.32, "segregation_on_the_coarser_mesh_eV": 0.028}}, {"height_ang": -8.18, "role": "the reference", "stands_at_eV": 0.0, "r2SCAN": {"without_the_guest": {"neighbours_ang": "4 Ru at 2.637, 2 Ru at 2.654, 2 Ru at 2.697, 2 Ru at 2.704, 2 Ru at 2.709", "bader_charge_e": 0.0}, "neighbours_ang": "2 Ru at 2.664, 2 Ru at 2.670, 2 Ru at 2.677, 2 Ru at 2.716, 4 Ru at 2.725", "move_off_the_site_ang": 0.0, "bader_charge_e": 0.32}}], "relaxation_volume_at_the_reference_from_the_cell's_pressure_r2SCAN_ang3": 0.3, "clean_fault_r2SCAN": {"energy_mJ_per_m2": 981, "expansion_along_the_normal_ang": 0.09, "volume_for_each_site_ang3": 13.57}, "perfect_crystal_r2SCAN": {"space_group": "P6_3/mmc (194)", "unstrained_cell_to_which_the_indices_refer": {"a_ang": 2.704, "b_ang": 2.704, "c_ang": 4.263, "alpha": 90.0, "beta": 90.0, "gamma": 120.0}, "bulk_modulus_at_fixed_shape_and_sites_GPa": 338}, "structures_r2SCAN": {"about": "The atoms are those nearest the guest, in Å from it, with z along the fault's normal.", "cell_ang": [[8.113, -6.333, 0.0], [8.113, 6.333, 0.0], [0.0, 0.0, 34.85]], "at_a_height_of_0.0_ang": ["Zn 0.000 0.000 0.000", "Ru -1.345 -0.950 -1.936", "Ru -1.345 -0.950 1.936", "Ru 1.345 -0.950 -1.936", "Ru 1.345 -0.950 1.936", "Ru -1.360 1.785 -1.325", "Ru -1.360 1.785 1.325", "Ru 1.360 1.785 -1.325", "Ru 1.360 1.785 1.325", "Ru 0.000 -2.680 0.000", "Ru 2.761 -0.068 0.000", "Ru -2.761 -0.068 0.000", "Ru 0.000 0.799 -3.423", "Ru 0.000 0.799 3.423", "Ru 0.000 3.675 0.000", "Ru 2.684 -2.654 0.000", "Ru -2.684 -2.654 0.000", "Ru 0.000 -2.936 -2.888", "Ru 0.000 -2.936 2.888", "Ru -2.700 0.804 -3.441", "Ru -2.700 0.804 3.441", "Ru 2.700 0.804 -3.441", "Ru 2.700 0.804 3.441", "Ru 0.000 3.385 -2.915", "Ru 0.000 3.385 2.915", "Ru -2.709 3.671 0.000", "Ru 2.709 3.671 0.000", "Ru 4.064 -0.958 -1.961", "Ru 4.064 -0.958 1.961", "Ru -4.064 -0.958 -1.961"], "at_the_reference": ["Zn 0.000 0.000 0.000", "Ru 0.000 -0.300 -2.646", "Ru 0.000 2.610 0.544", "Ru -1.351 0.881 2.128", "Ru 1.351 0.881 2.128", "Ru 1.353 -2.037 -1.090", "Ru -1.353 -2.037 -1.090", "Ru 1.356 -1.752 1.570", "Ru -1.356 -1.752 1.570", "Ru 2.725 0.005 0.000", "Ru -1.364 1.740 -1.593", "Ru 1.364 1.740 -1.593", "Ru -2.725 0.005 0.000", "Ru 0.000 -0.868 3.645", "Ru 2.702 -0.278 -2.619", "Ru -2.700 2.584 0.520", "Ru 2.700 2.584 0.520", "Ru -2.702 -0.278 -2.619", "Ru 0.000 -3.744 0.521", "Ru 0.000 2.867 3.148", "Ru 0.000 -2.866 -3.156", "Ru 2.704 -0.865 3.652", "Ru -2.704 -0.865 3.652", "Ru -1.352 4.321 -1.063", "Ru 1.352 4.321 -1.063", "Ru 2.706 -3.746 0.520", "Ru -2.706 -3.746 0.520", "Ru -4.060 0.860 2.105", "Ru 4.060 0.860 2.105", "Ru 4.057 -2.020 -1.066"]}, "notes_on_the_results": {"doubts": ["The two farthest sites differ by 0.037 eV, or 8% of the largest energy near the fault, so the reference is that uncertain."]}, "run_times": ["r²SCAN relaxation of the perfect crystal, in the DFT code (2 atoms): 19 s on 8 vCPUs (AMD EPYC).", "a search of a boundary's structures on the learned potential PET-MAD (44 atoms): 78 s on 16 vCPUs (AMD EPYC).", "r²SCAN relaxation of a fault, with single points of it and of the perfect crystal, in the DFT code (44 atoms): 1,285 s on 16 vCPUs (AMD EPYC).", "a search of a guest's sites and forms on the learned potential PET-MAD (264 atoms): 106 s on 16 vCPUs (AMD EPYC).", "r²SCAN runs of the wide cell without a guest, in the DFT code, 2 runs (264 atoms): 813 to 856 s each on 16 vCPUs (AMD EPYC).", "r²SCAN relaxation and single point of a guest at one site, in the DFT code, 5 runs (264 atoms): 163 to 204 s each on one H200.", "PBEsol search for the perfect crystal's volume, in the DFT code (2 atoms): 7 s on 8 vCPUs (AMD EPYC).", "PBEsol single points on r²SCAN's structures, in the DFT code, 3 runs (264 atoms): 1,809 to 2,297 s each on 32 vCPUs (AMD EPYC, Intel Xeon).", "RPBE search for the perfect crystal's volume, in the DFT code (2 atoms): 9 s on 8 vCPUs (AMD EPYC).", "RPBE single points on r²SCAN's structures, in the DFT code, 3 runs (264 atoms): 1,857 to 3,396 s each on 32 vCPUs (Intel Xeon)."]}